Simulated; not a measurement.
{"formula": "Ba3Sc2TeO9", "space_group": "P6_3mc", "property": "orbital make-up of the electronic states", "method": {"name": "r²SCAN, with Löwdin's projections of the states", "program": "our DFT code", "known_error": "In our tests on 61 crystals, our DFT code and VASP agreed within 0.05 eV on a centre and 1 point on a share nine times in ten, but another choice of orbitals often changes a share by 10 to 60% of itself, and typically moves a centre by 0.1 eV, or by 0.3 for an early metal's d and 0.7 for a metal's p."}, "notes": ["Our DFT code projects the states on free atoms' orbitals, made orthogonal by Löwdin's method, and our own script averages over energy, so counts and shares are approximate.", "A shell's centre is the mean energy of the middle 80% of its filled states, over all its element's atoms, and its marks are the means around their 10% and 90% points. Its count includes its share of the bonds, so a formally empty shell has one too.", "What a shell has below the lowest energy that is counted, as in the 2s bands of N, O and F, is left out, so its count can be short.", "Energies are from the valence-band top, and states are counted down to −12 eV, or −17 for Ba 5p and Te 5s. A shell may have gaps between its marks, so its centre is a mean and needn't be a level. Weight in a distant band can pull a mark far out, and the centre too.", "The shares of the highest filled and the lowest empty state are means over any states that are degenerate with them. Those within 0.3 eV can differ, since a flatter band nearby can outweigh that state.", "The rest of the states lies in shells that aren't named, such as most elements' outer s, or in no orbital, as between the atoms. Most metals' empty p shells aren't projected on, so their neighbours' counts and shares take in part of that weight.", "The empty d shell of Ba is projected on for the shares, and not for the counts.", "The d shells of Ba and Sc are wide enough to take in part of the neighbours' states, so their weight in the filled states can be too high.", "These states are calculated without spin–orbit coupling, which would split Ba 5p and Te 5p.", "The remaining notes are on the crystal's structure and ground state.", "The gap in r²SCAN is typically 20 to 30% too narrow, by our tests."], "structure": {"cell": {"a": 5.89, "c": 14.598}, "sites": [["Ba", "2a", 0, 0, 0], ["Ba", "2b", "1/3", "2/3", 0.1515], ["Ba", "2b", "1/3", "2/3", 0.836], ["Sc", "2a", 0, 0, 0.2405], ["Sc", "2b", "1/3", "2/3", 0.5986], ["Te", "2b", "1/3", "2/3", 0.4018], ["O", "6c", 0.1631, 0.8369, 0.6629], ["O", "6c", 0.1765, 0.8235, 0.3286], ["O", "6c", 0.4838, 0.5162, 0.4839]], "relaxed_in": "r²SCAN", "starting_structure": "a guess, made by putting other elements into another crystal's structure, and relaxing or resizing it with learned potentials"}, "values": {"filled_shells": {"Ba 5p": {"electrons_per_atom": 5.9, "centre_eV": -10.7, "lower_mark_eV": -11.0, "upper_mark_eV": -10.0}, "Sc 3d": {"electrons_per_atom": 1.3, "centre_eV": -2.07, "lower_mark_eV": -4.7, "upper_mark_eV": -1.0}, "Te 5s": {"electrons_per_atom": 0.7, "centre_eV": -9.02, "lower_mark_eV": -9.7, "upper_mark_eV": -8.9}, "Te 5p": {"electrons_per_atom": 1.2, "centre_eV": -5.12, "lower_mark_eV": -5.3, "upper_mark_eV": -4.6}, "O 2p": {"electrons_per_atom": 5.1, "centre_eV": -1.79, "lower_mark_eV": -4.4, "upper_mark_eV": -0.5}}, "shares_within_0.3_eV_of_the_valence_band_top_percent": {"O 2p": 95, "Ba 5d": 2, "Sc 3d": 1, "the rest": 2}, "shares_within_0.3_eV_of_the_conduction_band_bottom_percent": {"O 2p": 40, "Te 5s": 28, "Sc 3d": 4, "Ba 5d": 4, "the rest": 23}, "shares_of_the_highest_filled_state_percent": {"O 2p": 99, "the rest": 1}, "shares_of_the_lowest_empty_state_percent": {"O 2p": 36, "Te 5s": 25, "Ba 5d": 3, "Sc 3d": 1, "the rest": 34}}, "ground_state": {"method": "r²SCAN", "program": "our DFT code", "energy_above_hull_meV_per_atom": 0, "magnetic_order": "none"}, "notes_on_the_results": {"notes": ["The highest energy at which Ba 5p holds most of the states is −10.39 eV, and the next band begins 1.20 eV above that."]}, "run_times": {"this_property": ["Our DFT code, r²SCAN single point with density of states, 2 runs (30 atoms, 75 k-points, 484-point k-mesh for the density of states): 62 to 64 s each on 16 vCPUs (AMD EPYC).", "Of these, the runs added for the analysis of the shells (methods run: r²SCAN) used 17 vCPU-minutes.", "Of these, the runs added for the analysis of the band edges (methods run: r²SCAN) used 17 vCPU-minutes.", "A calculation may also rest on runs that weren't added for it."]}}